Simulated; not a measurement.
{"material": "R-3m SrZrN₂(10-14) on I4₁/a CaWO₄(112)", "family": "junctions of semiconductors and insulators", "design": {"substrate": "CaWO4", "film": "SrZrN2", "fit": 1}, "method": "One abrupt interface between two stoichiometric slabs in vacuum, at 0 K, with the film strained to the substrate. Indices are on the axes of each space group's standard setting. Each crystal was relaxed beforehand in r²SCAN+rVV10 in VASP. The learned potential PET-MAD ranked its faces and endings, and with D3 chose the arrangement, and but for magnetic metals and some other magnets set the film's thinning and inner displacements and each slab's far face, which DFT holds as they are. r²SCAN+rVV10 in our DFT code (PAW, 480 eV, dipole correction) relaxed up to 6 Å on each side of the interface, and the same atoms of each slab alone, for up to three pairs of endings. The values are those of the pair with the highest work of separation less the cost of its two cuts, which is the potential's less what the bare slabs gain in DFT. Band edges are those of the unstrained bulk crystals in HSE06, plus any spin–orbit shift, lined up by the atoms' potentials in each slab's middle, and followed to the interface along any field there. The spin–orbit shifts of CaWO₄ and SrZrN₂ are from r²SCAN in VASP. A bare slab's levels follow its field only until a band edge reaches the Fermi level, but the dipole follows it all the way, as the joined cell's levels do.", "check_against_measurements": {"summary": "The valence offsets were compared with published measurements on 103 pairs, whatever face was measured, and the conduction offsets on 40, many of them derived from measured gaps. They were 0.91 and 0.93 eV off (root mean square). Half of the valence offsets were within 0.38 eV, but 19 missed by over 1 eV, and the worst by 3.9 eV. Sorted afterwards, those with a face that is said to be made neutral by a partly filled plane, or with a warning of a field, did no better than predicting no change, and those with a gap of over 6 eV were about 1.2 eV off. The work and the dipole are unchecked. About a fifth of the library was added after this comparison: most of its magnets, ordered alloys and semimetals, every crystal of over 24 atoms, and those with Pr, Nd or a noble gas.", "properties": {"valence offset": {"bar": "missed, with a mean error in a change of 0.92 eV, against a bar of 0.35 and 1.76 for predicting no change", "least_change_taken_as_resolved": "0.95 eV"}, "conduction offset": {"bar": "missed, with a mean error in a change of 0.70 eV, against a bar of 0.35 and 1.42 for predicting no change", "least_change_taken_as_resolved": "0.95 eV"}}}, "known_limit": "Our DFT code often warns that a k-mesh, which is shifted off Γ, lacks the crystal's symmetry. For 107 bulk crystals with that warning, the HSE06 gaps were within 0.1 eV of VASP's. Its effect on the slabs is untested.", "warnings": ["Nothing tests how far the two crystals would react in time, or whether this interface could be grown. Other faces, endings or oxygen contents can give very different values."], "caution": "Some of these results are doubtful; see the notes after them.", "substrate": {"formula": "CaWO4", "space_group": "I4_1/a", "lattice_lengths_A": [5.222, 5.222, 11.258], "face": "(112)", "cells_in_the_ending": 1, "outer_planes_before_relaxing": "O, O₂ at 1.0 Å, Ca₂W₂O at 1.7 Å, O at 2.0 Å", "on_the_relaxed_bare_face": "each element's outermost atom lies at a depth of 0.0 Å for O, 1.7 Å for W and 1.8 Å for Ca", "hse06_gap_eV": 5.58, "r2scan_rvv10_gap_without_spin_orbit_coupling_eV": 4.54, "spin_orbit_coupling_included": true, "bare_ionisation_energy_eV": 8.58, "bare_electron_affinity_eV": 3.0}, "film": {"formula": "SrZrN2", "space_group": "R-3m", "lattice_lengths_A": [3.37, 3.37, 17.731], "face": "(10-14)", "cells_in_the_ending": 1, "outer_planes_before_relaxing": "SrZrN, N at 0.3 Å, SrZrN at 2.5 Å, N at 2.8 Å", "on_the_relaxed_bare_face": "each element's outermost atom lies at a depth of 0.0 Å for Sr, 0.2 Å for N and 0.4 Å for Zr", "note": "The lattice lengths are the unstrained crystal's, and the bare levels the strained film's.", "hse06_gap_eV": 1.15, "r2scan_rvv10_gap_without_spin_orbit_coupling_eV": 0.6, "spin_orbit_coupling_included": true, "bare_ionisation_energy_eV": null, "bare_electron_affinity_eV": null}, "fit": "2 cells of SrZrN₂(10-14) on 1 of CaWO₄(112), with [1-210] along [11-1], in 49.7 Å² and 152 atoms; the film is strained by +4.4% and −0.1% in the plane and −0.8% along its normal", "values": {"valence_offset_eV": 3.87, "conduction_offset_eV": -0.56, "work_of_separation_J_per_m2": 1.06, "shortest_distance_across_A": 2.37, "interface_dipole_eV": -0.8, "alignment": "straddling (type I), with the lower conduction edge in SrZrN₂ and the higher valence edge in SrZrN₂"}, "standard_errors": {"valence_offset_eV": 0.07, "conduction_offset_eV": 0.07, "interface_dipole_eV": 0.07}, "definitions": {"valence_offset_eV": "The film's valence edge less the substrate's.", "conduction_offset_eV": "The film's conduction edge less the substrate's.", "work_of_separation_J_per_m2": "The energy to part the interface into two relaxed slabs, with the film still strained.", "shortest_distance_across_A": "The shortest distance between an atom of the substrate and one of the film.", "interface_dipole_eV": "How far joining raises the film's levels against the substrate's, from where a common vacuum level puts them.", "standard_errors": "Rough allowances for tied endings, a field in a slab, charge in r²SCAN's bands or a semimetal's gap on the k-mesh. They aren't statistical, and leave out the method's own error."}, "search": ["the learned potential PET-MAD, with D3's dispersion, relaxed 32 placings, and has a work of separation of 1.24 J/m² for this one", "CaWO₄ ends, before relaxing and in one cell of its face, in O, O₂ at 1.0 Å, Ca₂W₂O at 1.7 Å, O at 2.0 Å", "SrZrN₂ ends, before relaxing and in one cell of its face, in SrZrN, N at 0.3 Å, SrZrN at 2.5 Å, N at 2.8 Å"], "other_endings": [], "bonding": "shortest distance across 2.37 Å (Sr–O, the film's atom first); contacts within 1.17 times their covalent radii and 0.7 Å of both atoms' shortest: Sr–O 10.1 per nm² at 2.37–3.02 Å, N–Ca 2.0 per nm² at 2.50 Å", "structure": {"cell_A": [[6.732, 0.0, 0.0], [0.0, 7.385, 0.0], [0.0, 0.0, 56.0]], "symbols": "O O O O Ca Ca W W O O O O O O O O Ca Ca W W O O O O O O O O Ca Ca W W O O O O O O O O Ca Ca W W O O O O O O O O Ca Ca W W O O O O O O O O Ca Ca W W O O O O N Sr Zr N N Sr Zr N N Sr Zr N N Sr Zr N N Sr Zr N N Sr Zr N N Sr Zr N N Sr Zr N N Sr Zr N N Sr Zr N N Sr Zr N N Sr Zr N N Sr Zr N N Sr Zr N N Sr Zr N N Sr Zr N N Sr Zr N N Sr Zr N N Sr Zr N N Sr Zr N", "substrate_atoms": 72, "positions_from_the_learned_potential_A": [[0.2, 5.69, 6.88], [3.91, 5.94, 7.8], [1.71, 0.4, 8.01], [4.32, 1.53, 8.19], [6.63, 1.7, 8.75], [3.49, 3.78, 8.71], [0.0, 5.48, 8.56], [3.35, 0.04, 8.58], [5.79, 3.94, 8.75], [1.61, 5.08, 9.27], [6.03, 6.97, 9.37], [2.0, 2.26, 9.94], [3.33, 7.13, 10.37], [5.97, 2.2, 10.92], [3.79, 4.06, 11.01], [6.37, 5.14, 11.45], [2.0, 5.55, 11.67], [5.35, 7.35, 11.69], [2.01, 1.85, 11.68], [5.38, 3.68, 11.73], [1.01, 0.39, 11.93], [3.62, 1.55, 12.4], [1.36, 3.3, 12.51], [4.03, 5.85, 13.04], [5.35, 3.38, 13.48], [1.3, 5.92, 14.01], [5.77, 0.31, 14.12], [1.65, 1.47, 14.53], [4.02, 1.85, 14.81], [0.66, 3.69, 14.81], [4.02, 5.54, 14.81], [0.66, 0.0, 14.81], [3.03, 4.07, 15.08], [5.65, 5.23, 15.5], [3.38, 7.01, 15.6], [6.06, 2.16, 16.13], [0.64, 7.07, 16.57], [3.33, 2.22, 17.1], [1.06, 4.0, 17.2], [3.67, 5.16, 17.62], [6.05, 5.54, 17.89], [2.68, 0.0, 17.89], [6.05, 1.85, 17.89], [2.68, 3.69, 17.89], [5.06, 0.38, 18.17], [0.94, 1.53, 18.59], [5.4, 3.32, 18.69], [1.35, 5.85, 19.22], [2.67, 3.38, 19.66], [5.37, 5.94, 20.25], [3.1, 0.33, 20.33], [5.66, 1.47, 20.83], [1.35, 1.86, 20.9], [4.65, 3.69, 20.91], [1.36, 5.59, 20.97], [4.69, 7.38, 21.05], [0.36, 4.12, 21.37], [2.97, 5.25, 21.65], [0.76, 7.08, 21.75], [3.4, 2.09, 22.47], [4.69, 7.03, 22.83], [0.68, 2.22, 23.15], [5.1, 4.24, 23.25], [1.09, 5.33, 23.71], [3.33, 5.62, 24.27], [0.05, 0.14, 23.94], [3.38, 1.77, 24.22], [0.06, 3.84, 23.66], [2.26, 0.41, 24.64], [4.98, 1.32, 24.88], [2.98, 3.36, 24.96], [6.66, 3.55, 25.37], [1.7, 1.86, 48.93], [0.02, 4.14, 49.12], [0.02, 0.41, 48.74], [1.69, 6.16, 48.74], [0.01, 0.26, 46.66], [1.7, 2.42, 46.53], [1.7, 5.99, 46.56], [0.02, 4.48, 46.43], [1.7, 5.94, 44.28], [0.02, 0.67, 44.14], [0.02, 4.35, 44.12], [1.7, 2.79, 43.99], [0.02, 4.27, 41.87], [1.7, 6.38, 41.72], [1.7, 2.68, 41.7], [0.02, 1.12, 41.57], [1.7, 2.6, 39.45], [0.02, 4.71, 39.3], [0.02, 1.0, 39.28], [1.7, 6.83, 39.16], [0.02, 0.92, 37.03], [1.7, 3.04, 36.89], [1.7, 6.71, 36.87], [0.02, 5.15, 36.74], [1.7, 6.63, 34.62], [0.02, 1.36, 34.47], [0.02, 5.04, 34.45], [1.7, 3.48, 34.32], [0.02, 4.96, 32.2], [1.7, 7.07, 32.05], [1.7, 3.36, 32.03], [0.02, 1.8, 31.91], [1.7, 3.26, 29.79], [0.02, 5.33, 29.62], [6.73, 1.75, 29.62], [1.75, 0.06, 29.53], [0.04, 1.51, 27.52], [4.97, 3.52, 27.02], [5.11, 7.37, 27.41], [0.03, 5.99, 27.24], [5.06, 1.86, 48.93], [3.38, 4.14, 49.12], [3.38, 0.41, 48.74], [5.06, 6.16, 48.74], [3.38, 0.26, 46.66], [5.07, 2.42, 46.53], [5.06, 5.99, 46.56], [3.38, 4.48, 46.43], [5.06, 5.94, 44.28], [3.38, 0.67, 44.14], [3.38, 4.35, 44.12], [5.07, 2.79, 43.99], [3.38, 4.27, 41.87], [5.07, 6.38, 41.72], [5.07, 2.68, 41.7], [3.38, 1.12, 41.57], [5.06, 2.6, 39.45], [3.38, 4.71, 39.3], [3.38, 1.0, 39.28], [5.07, 6.83, 39.16], [3.38, 0.92, 37.03], [5.07, 3.04, 36.89], [5.07, 6.71, 36.87], [3.38, 5.15, 36.74], [5.06, 6.63, 34.62], [3.38, 1.36, 34.47], [3.38, 5.04, 34.45], [5.07, 3.48, 34.32], [3.38, 4.96, 32.2], [5.07, 7.07, 32.05], [5.07, 3.36, 32.03], [3.38, 1.8, 31.91], [5.08, 3.26, 29.77], [3.4, 5.32, 29.58], [3.36, 1.7, 29.61], [5.07, 0.07, 29.52], [3.35, 1.57, 27.51], [1.64, 3.62, 27.07], [1.71, 0.0, 27.42], [3.42, 5.91, 27.02]], "relaxed_positions_A": [[0.2, 5.69, 6.88], [3.91, 5.94, 7.8], [1.71, 0.4, 8.01], [4.32, 1.53, 8.19], [6.63, 1.7, 8.75], [3.49, 3.78, 8.71], [0.0, 5.48, 8.56], [3.35, 0.04, 8.58], [5.79, 3.94, 8.75], [1.61, 5.08, 9.27], [6.03, 6.97, 9.37], [2.0, 2.26, 9.94], [3.33, 7.13, 10.37], [5.97, 2.2, 10.92], [3.79, 4.06, 11.01], [6.37, 5.14, 11.45], [2.0, 5.55, 11.67], [5.35, 7.35, 11.69], [2.01, 1.85, 11.68], [5.38, 3.68, 11.73], [1.01, 0.39, 11.93], [3.62, 1.55, 12.4], [1.36, 3.3, 12.51], [4.03, 5.85, 13.04], [5.35, 3.38, 13.48], [1.3, 5.92, 14.01], [5.77, 0.31, 14.12], [1.65, 1.47, 14.53], [4.02, 1.85, 14.81], [0.66, 3.69, 14.81], [4.02, 5.54, 14.81], [0.66, 0.0, 14.81], [3.03, 4.07, 15.08], [5.65, 5.23, 15.5], [3.38, 7.01, 15.6], [6.06, 2.16, 16.13], [0.64, 7.07, 16.57], [3.33, 2.22, 17.1], [1.06, 4.0, 17.2], [3.67, 5.16, 17.62], [6.05, 5.54, 17.89], [2.68, 0.0, 17.89], [6.05, 1.85, 17.89], [2.68, 3.69, 17.89], [5.06, 0.38, 18.17], [0.94, 1.53, 18.59], [5.4, 3.32, 18.69], [1.35, 5.85, 19.22], [2.67, 3.38, 19.66], [5.38, 5.95, 20.22], [3.1, 0.33, 20.29], [5.66, 1.46, 20.75], [1.37, 1.85, 20.94], [4.66, 3.7, 20.97], [1.36, 5.6, 20.99], [4.68, 7.38, 21.05], [0.38, 4.1, 21.34], [3.0, 5.3, 21.57], [0.74, 7.1, 21.73], [3.42, 2.09, 22.4], [4.69, 7.05, 22.82], [0.7, 2.21, 23.14], [5.12, 4.22, 23.24], [1.13, 5.33, 23.61], [3.34, 5.65, 24.44], [0.08, 0.12, 24.01], [3.39, 1.8, 24.17], [0.09, 3.84, 23.64], [2.3, 0.43, 24.59], [5.0, 1.39, 24.81], [2.95, 3.36, 24.91], [6.71, 3.6, 25.36], [1.7, 1.86, 48.9], [0.02, 4.14, 49.09], [0.02, 0.41, 48.7], [1.7, 6.16, 48.71], [0.02, 0.26, 46.63], [1.71, 2.42, 46.49], [1.71, 5.99, 46.52], [0.02, 4.48, 46.4], [1.71, 5.95, 44.25], [0.02, 0.68, 44.1], [0.02, 4.35, 44.08], [1.71, 2.79, 43.96], [0.02, 4.27, 41.83], [1.71, 6.39, 41.69], [1.71, 2.68, 41.67], [0.03, 1.12, 41.54], [1.71, 2.6, 39.42], [0.02, 4.71, 39.27], [0.02, 1.0, 39.25], [1.71, 6.83, 39.12], [0.02, 0.92, 37.0], [1.71, 3.04, 36.85], [1.71, 6.71, 36.83], [0.03, 5.15, 36.7], [1.71, 6.63, 34.58], [0.02, 1.36, 34.44], [0.02, 5.04, 34.42], [1.71, 3.48, 34.29], [0.02, 4.96, 32.16], [1.71, 7.07, 32.02], [1.71, 3.36, 32.0], [0.03, 1.8, 31.87], [1.71, 3.25, 29.74], [0.03, 5.33, 29.58], [6.74, 1.75, 29.61], [1.75, 0.06, 29.48], [0.05, 1.53, 27.47], [4.99, 3.49, 26.98], [5.13, 7.38, 27.39], [0.04, 6.01, 27.16], [5.07, 1.86, 48.9], [3.39, 4.14, 49.09], [3.39, 0.41, 48.7], [5.07, 6.16, 48.71], [3.38, 0.26, 46.63], [5.07, 2.42, 46.49], [5.07, 5.99, 46.52], [3.39, 4.48, 46.4], [5.07, 5.95, 44.25], [3.39, 0.68, 44.1], [3.39, 4.35, 44.08], [5.07, 2.79, 43.96], [3.39, 4.27, 41.83], [5.07, 6.39, 41.69], [5.07, 2.68, 41.67], [3.39, 1.12, 41.54], [5.07, 2.6, 39.42], [3.39, 4.71, 39.27], [3.39, 1.0, 39.25], [5.07, 6.83, 39.12], [3.39, 0.92, 37.0], [5.07, 3.04, 36.85], [5.07, 6.71, 36.83], [3.39, 5.15, 36.7], [5.07, 6.63, 34.58], [3.39, 1.36, 34.44], [3.39, 5.04, 34.42], [5.07, 3.48, 34.29], [3.39, 4.96, 32.16], [5.07, 7.07, 32.02], [5.07, 3.36, 32.0], [3.39, 1.8, 31.87], [5.09, 3.24, 29.72], [3.4, 5.31, 29.56], [3.38, 1.71, 29.6], [5.08, 0.07, 29.47], [3.36, 1.57, 27.47], [1.66, 3.59, 27.07], [1.72, 0.02, 27.39], [3.43, 5.92, 26.93]], "largest_force_eV_per_A": 0.074}, "notes_on_the_results": {"warnings": ["The slab of SrZrN₂ carries a field, by which its levels are put 0.47 eV lower at the interface than in its middle. The values are less sure for that."], "why_null": "Values of bare_ionisation_energy_eV and bare_electron_affinity_eV that aren't known to be sound are left out."}, "run_times": ["structure search with the learned potential PET-MAD and D3 (152 atoms): 330 s on 16 vCPUs (AMD EPYC).", "r²SCAN+rVV10 potentials and edges of a bulk crystal in our DFT code, 2 runs (4 to 12 atoms): 5 to 8 s each on 16 vCPUs (AMD EPYC, Intel Xeon).", "HSE06 band edges of a bulk crystal in our DFT code, 2 runs (4 to 12 atoms): 13 to 14 s each on 16 vCPUs (AMD EPYC).", "r²SCAN+rVV10 relaxation of a slab in our DFT code, 3 runs (72 to 152 atoms): 62 to 536 s each on 16 vCPUs (Intel Xeon).", "r²SCAN+rVV10 single point of a slab in our DFT code, 3 runs (72 to 152 atoms): 75 to 402 s each on 16 vCPUs (Intel Xeon).", "HSE06 band edges of CaWO₄, at listed points and over the zone, in our DFT code (12 atoms): 21 s on 16 vCPUs (AMD EPYC).", "HSE06 band edges of SrZrN₂, at listed points and over the zone, in our DFT code (4 atoms): 11 s on 16 vCPUs (AMD EPYC)."]}